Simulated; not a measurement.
{"title": "Diffusion of Li through Ta₂AlC, as an interstitial", "series": ["Guests in Ta₂AlC, between the sites", "Li in conducting carbides, between the sites"], "method": "Plane-wave PAW DFT in our DFT code, in a neutral periodic cell of the ideal crystal, of fixed size, at 0 K, with no zero-point energy or spin–orbit coupling. The learned potential PET-OMat-S 1.0 proposed starting structures, and gives none of the values. r²SCAN relaxed them with quicker settings: a 2×2×2 k-mesh, a smearing of 0.2 eV, coarser grids, larger cores for a host's late metals, and plane waves that fade out around 390 eV. r²SCAN's energies are single points at those structures, on a 6×6×5 mesh (interpolated from a coarser one) with that cutoff at 390 eV and a search for lower electronic and magnetic states, and are extrapolated from a smearing of 0.1 eV to none. PBEsol, RPBE and optB86b-vdW gave single points on the coarse mesh, with spin only where r²SCAN has moments and with those structures stretched to each one's own lattice, and take r²SCAN's correction for the mesh. Tantalum has 13 valence electrons.", "search": "The potential found 16 forms and tried 40 paths between them. r²SCAN then made 15 relaxations, screened the saddles that could matter by single points, and made 11 climbing-image elastic bands, from bent starts. No saddle's vibrations were calculated. The search lets the guest push out a host atom that stays near, but adds no other defect to the ideal crystal. This is diffusion through the perfect lattice, while in a real film grain boundaries are often much faster.", "definitions": "The migration barrier is the highest saddle of the lowest path found on which the guest can travel without end, over the defect's lowest form. The highest saddle over the guest's own element is the solution energy plus the barrier. The guest comes from body-centred cubic Li. The host's formation energy takes its carbon from diamond. A relaxation volume is by how much the defect would swell the crystal at a fixed shape (which the bulk modulus also assumes), and directions are on the conventional cell's three axes.", "known_errors": "Interstitials' barriers in compounds haven't been checked against measurements. In tests, a final mesh 1.6 times as dense moved 9 barriers by 0.01 eV on average (0.4% of their size, and 0.03 eV at most), and 21 vacancies' formation energies by 0.03 eV on average (1.4% of their size, and 0.13 eV at most). Cells of twice the size moved 14 barriers by 0.09 eV on average (3.0% of their size, and 0.39 eV at most), and 12 vacancies' formation energies by 0.07 eV on average (2.3% of their size, and 0.29 eV at most). VASP in our DFT code's place moved 7 barriers by 0.01 eV on average (0.3% of their size, and 0.02 eV at most), and 4 vacancies' formation energies by 0.01 eV on average (0.3% of their size, and 0.02 eV at most). The search can miss a lower path or form. Of 53 routes that a test searched again, twice as hard and with other potentials, 4 ended with a saddle or a resting form over 0.1 eV lower, and 2 with one that much higher, by up to 23% of the barrier. ", "host": {"name": "Ta₂AlC", "structure": "layered MAX phase", "space_group": "P6_3/mmc (194)", "r²SCAN lattice constants, Å": [3.076, 3.076, 13.93], "r²SCAN bulk modulus, GPa": 205, "supercell": "128 sites, at least 12.3 Å from their images", "formation energy, eV per atom": {"r²SCAN": -0.62, "PBEsol": -0.58, "RPBE": -0.56, "optB86b-vdW": -0.57}}, "values": {"migration barrier, eV": {"r²SCAN": 0.64, "PBEsol": 0.65, "RPBE": 0.59, "optB86b-vdW": 0.62}, "solution energy, eV": {"r²SCAN": 1.6, "PBEsol": 1.54, "RPBE": 1.59, "optB86b-vdW": 1.54}, "highest saddle over the guest's own element, eV": {"r²SCAN": 2.23, "PBEsol": 2.19, "RPBE": 2.18, "optB86b-vdW": 2.16}, "directions": "That barrier is for travel within the (0 0 1) plane or any equivalent.", "migration barrier in all three dimensions (an upper bound), eV": {"r²SCAN": 5.26, "PBEsol": 5.29, "RPBE": 5.07, "optB86b-vdW": 5.12}, "agreement": "r²SCAN, PBEsol, RPBE and optB86b-vdW put the migration barrier from 0.59 to 0.65 eV, a spread of 9% of r²SCAN's value."}, "rates": {"about": "Each is log₁₀ of a rate in s⁻¹, as ν exp(−E/kT) with that functional's energy. ν is 7 THz, the frequency in a sine-shaped well of the limiting hop's r²SCAN height, length and mass. That leaves out the entropy and the number of equivalent hops, which can add two or more decades, and an error of 0.1 eV is 0.75 decades at 400 °C.", "one interstitial's passages over the highest saddle": {"100 °C": {"r²SCAN": 4.2, "PBEsol": 4.0, "RPBE": 4.9, "optB86b-vdW": 4.4}, "400 °C": {"r²SCAN": 8.1, "PBEsol": 8.0, "RPBE": 8.4, "optB86b-vdW": 8.2}, "800 °C": {"r²SCAN": 9.9, "PBEsol": 9.8, "RPBE": 10.1, "optB86b-vdW": 9.9}}}, "the lowest form, in r²SCAN": {"form": "The guest lies off the sites, 1.76 Å from the nearest.", "guest's nearest atoms' distances, Å": {"Al": [2.18, 2.19, 2.19], "Ta": [2.81, 2.81, 2.81, 2.81, 2.81, 2.81]}, "guest's moment, μB": 0.0, "relaxation volume, Å³": 7.0, "atoms around the guest (x y z from it, Å)": "Al 0.00 -2.18 0.00; Al 1.88 1.12 0.00; Al -1.88 1.12 0.00; Ta 1.54 -0.88 2.18; Ta -1.54 -0.88 2.18; Ta 0.00 1.78 2.18; Ta -1.53 -0.88 -2.18; Ta 1.53 -0.88 -2.18; Ta 0.00 1.78 -2.18; C 0.00 0.02 3.45; C 0.00 0.02 -3.46"}, "the highest saddle, in r²SCAN": {"on a hop in which": "the guest moves 3.08 Å", "guest's nearest atoms' distances, Å": {"Al": [2.16, 2.53, 2.56], "Ta": [2.57, 2.57]}, "guest's moment, μB": 0.0, "relaxation volume, Å³": 9.5, "atoms around the guest (x y z from it, Å)": "Al 1.89 1.05 0.00; Al -2.52 0.23 0.00; Al -0.99 -2.37 0.00; Ta -0.98 -0.62 2.29; Ta -0.98 -0.62 -2.29; Ta 0.61 2.08 2.21; Ta 0.61 2.08 -2.21; Al -0.97 2.94 0.00; Ta 2.15 -0.59 2.20; Ta 2.15 -0.59 -2.20; Al 2.11 -2.41 0.00"}, "path": {"about": "Energies here are r²SCAN's with the quicker settings, over form A, which is the lowest with the final ones. These hops can be repeated without end, and each round advances the guest by 3.08 Å along [1 1 0] on average.", "forms": {"A": {"energy, eV": 0.0, "form": "The guest lies off the sites, 1.76 Å from the nearest."}}, "hops": [{"from": "A", "to": "A", "in which": "the guest moves 3.08 Å", "top, eV": 0.66}]}, "run_times": ["r²SCAN relaxation of the perfect supercell, in our DFT code (128 atoms): 80 s on 16 vCPUs (AMD EPYC).", "r²SCAN single points at the full cutoff, on the fine mesh with a search for lower electronic states, and on the coarse mesh, in our DFT code (128 atoms): 468 s on 32 vCPUs (AMD EPYC).", "single points in PBEsol, RPBE, optB86b-vdW, in our DFT code (128 atoms): 204 s on 8 vCPUs (AMD EPYC).", "relaxations of a reference crystal or molecule in each functional, in our DFT code, 10 runs (1 to 8 atoms): 4 to 43 s each on 8 vCPUs (AMD EPYC, Intel Xeon).", "a search for forms and paths with the learned potential PET-OMat-S 1.0, which only proposes structures (129 atoms): 916 s on 8 vCPUs (AMD EPYC).", "a stretch of the search for the lowest path, which is many r²SCAN relaxations and elastic bands, in our DFT code (129 atoms): 438 s on one H100.", "r²SCAN single points at the full cutoff, on the fine mesh with a search for lower electronic states, and on the coarse mesh, in our DFT code, 5 runs (129 atoms): 31 to 60 s each on one H100.", "single points in PBEsol, RPBE, optB86b-vdW, in our DFT code (129 atoms): 44 s on one H100."]}